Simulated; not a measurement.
{"property": "nucleation of a metal on a surface: a small cluster, flat against heaped", "metal": "Nb", "atoms": 2, "substrate": "W(110)", "series": ["Nb clusters on W(110), by the number of atoms", "Clusters of 2 atoms on W(110), by the metal", "Clusters of 2 Nb atoms, by the substrate"], "slab": "The slab was cut from the bulk crystal, and its lowest 48 atoms are held. Its cell has 96 atoms.", "method": "Plane-wave PAW DFT, with a dipole correction, a 3×3 k-mesh and 0.15 eV of Gaussian smearing, from which the energies are extrapolated to none. r²SCAN+rVV10 (cutoff 450 eV) chose the structures. RPBE (420 eV) and PBEsol (420 eV) relaxed those again wherever they give a value, with no wider search. Each of these has its own lattice constant. In the DFT code each final energy had a search for lower electronic states with collinear spins, which doesn't try every magnetic order. There is no spin–orbit, zero-point or thermal term, and no vibrations were calculated. The free atom is in each method's lowest state, which needn't be the real atom's.", "search": "The learned potentials PET-MAD-S v1.6.0 and PET-OMat-S v1.0.0 (with D3) relaxed 200 random, grown and altered starts, and any that split or came within 4.3 Å of its periodic image was dropped. r²SCAN+rVV10 at 450 eV on a 2×2 k-mesh shifted off Γ began to relax 2 of their low structures, and went on with 1, of which 1 had the full settings. A potential also chose some of the relaxations' steps, but every structure here ends on DFT's own forces (at most 0.06 eV/Å, or 0.08 in the other relaxed methods).", "definitions": "A cluster is heaped if an atom sits on top of others, or stands over 1.2 Å above one and clearly further from the slab, so an upright one counts. Any other is called flat, and can be tilted, puckered or even three-dimensional. Either may be a saddle. One under which a bond of the slab has parted counts apart, as reacted. Reactions, alloying and defects weren't searched for. But for their difference, the energies are of the lower of flat and heaped, and a positive binding is a gain.", "known_errors": "This method missed our own marks against measurements. In r²SCAN+rVV10, dimers' binding on metals had a median error of 47% (0.09 eV; always guessing the measured median gives 34%), too strong in 6 of 14, with the right sign in 10 of 11 changes over 0.1 eV. Lone atoms' binding, nearly all on metals, had a median error of 26% (0.53 eV; always guessing the measured median gives 15%), too strong in 21 of 26, with the right sign in 48 of 62 changes over 0.1 eV. Whether the flat cluster of six is the lower gave the observed wetting in 50 of 59 pairs, and wrongly said 'wets' in 9 and 'does not wet' in 0, while guessing that metals alone are wetted gets 50. No nitride, silica or passivated face was among these. A search of twice the effort from another seed, on 25 random pairs of this sort, ended over 0.1 eV lower for 8 of 129 structures and as much higher for 1 (by at most 1.2 eV, or 11% of that one's binding against free atoms). It found 6 forms that the first hadn't, and missed 3. With a denser mesh (and a metal one layer thicker) or a wider sheet, the binding per atom of 12 clusters of four against free atoms moved by at most 0.09 eV (2%). Heaped less flat moved by at most 0.11 eV (10% of its mean size), but for one case whose new search missed the lowest heap, by 2.0 eV.", "doubts": ["Some of these results are doubtful; see the notes after them."], "energies_eV": {"binding per atom, against lone adatoms": {"r²SCAN+rVV10": 0.2, "RPBE": 0.19, "PBEsol": 0.25}, "binding of the last atom, against a lone adatom": {"r²SCAN+rVV10": 0.39, "RPBE": 0.37, "PBEsol": 0.49}, "energy per atom over the bulk metal": {"r²SCAN+rVV10": 0.24, "RPBE": 0.21, "PBEsol": 0.37}, "binding per atom, against free atoms": {"r²SCAN+rVV10": 6.52, "RPBE": 6.17, "PBEsol": 7.33}}, "agreement_on_the_sign": {"binding per atom, against lone adatoms": "all 3 methods agree"}, "forms_not_found": {"heaped": "The potentials' search gave no heaped structure, so DFT tried none."}, "structures_in_r²SCAN+rVV10": {"surface_cell_ang": [[10.95, -7.74], [7.3, 10.33]], "flat": {"shape": "a line", "raised_atoms": 0, "distances_between_neighbours_ang": [2.6], "each_atom's_nearest_in_the_slab_ang": ["W 2.56, W 2.60", "W 2.56, W 2.60"], "heights_over_the_clean_slab's_highest_atom_but_H_ang": [2.06, 2.06], "largest_move_of_a_slab_atom_but_H_ang": 0.08, "bader_charge_e": 0.6, "atoms'_Hirshfeld_moments_muB": [0.0, 0.0], "moment_of_the_cell_muB": 0.0, "work_function_eV": 4.22, "binding_within_the_cluster_lifted_off_and_frozen_eV": 2.27, "binding_of_that_frozen_cluster_to_the_slab_eV": 10.77, "distance_to_its_periodic_image_ang": 11.3, "atoms_from_its_middle_ang": ["Nb 1.30 0.01 0.00", "Nb -1.30 -0.01 0.00"], "nearest_slab_atoms_ang": ["W 0.44 -1.33 -2.01", "W -0.44 1.33 -2.01", "W -2.27 -1.30 -2.04", "W 2.27 1.30 -2.04", "W 3.19 -1.28 -1.98", "W -3.19 1.28 -1.98"]}}, "lone_adatom": {"binding_against_the_free_atom_eV": {"r²SCAN+rVV10": 6.33, "RPBE": 5.99, "PBEsol": 7.08}, "in_r²SCAN+rVV10": {"each_atom's_nearest_in_the_slab_ang": ["W 2.53, W 2.53, W 2.85, W 2.87"], "heights_over_the_clean_slab's_highest_atom_but_H_ang": [1.94], "largest_move_of_a_slab_atom_but_H_ang": 0.11, "bader_charge_e": 0.41, "atoms'_Hirshfeld_moments_muB": [0.0], "moment_of_the_cell_muB": 0.0, "work_function_eV": 4.53}}, "free_atom's_unpaired_electrons": {"r²SCAN+rVV10": 5.0, "RPBE": 5.0, "PBEsol": 5.0}, "bulk_metal_cohesive_energy_eV": {"r²SCAN+rVV10": 6.76, "RPBE": 6.39, "PBEsol": 7.7}, "clean_slab_in_r²SCAN+rVV10": {"work_function_eV": 4.98}, "notes_on_the_results": {"doubts": ["The program questioned the state or energy of the free atom in PBEsol (fractionally_occupied_shell)."]}, "run_times": ["search for a cluster's structures on the learned potential PET-MAD-S v1.6.0, 2 runs (97 to 98 atoms): 204 to 359 s each on 8 vCPUs (AMD EPYC).", "search for a cluster's structures on the learned potential PET-OMat-S v1.0.0, 2 runs (97 to 98 atoms): 164 to 292 s each on 8 vCPUs (AMD EPYC).", "r²SCAN+rVV10 points of a first look at a cluster (first steps chosen on PET-MAD-S v1.6.0, corrected to them), in the DFT code, 2 runs (97 to 98 atoms): 442 to 658 s each on 8 vCPUs (AMD EPYC 9755, Intel Xeon).", "r²SCAN+rVV10 points of a first look at a cluster (first steps chosen on PET-OMat-S v1.0.0, corrected to them), in the DFT code, 2 runs (97 to 98 atoms): 287 to 435 s each on 8 vCPUs (AMD EPYC, AMD EPYC 9755).", "r²SCAN+rVV10 points that relax a cluster, with the search for lower states (first steps chosen on PET-MAD-S v1.6.0, corrected to them), in the DFT code, 2 runs (97 to 98 atoms): 1,049 to 1,339 s each on 32 vCPUs (AMD EPYC, AMD EPYC 9755).", "RPBE points that relax a cluster, with the search for lower states (first steps chosen on PET-MAD-S v1.6.0, corrected to them), in the DFT code, 2 runs (97 to 98 atoms): 409 to 560 s each on 32 vCPUs (AMD EPYC 9755).", "PBEsol points that relax a cluster, with the search for lower states (first steps chosen on PET-MAD-S v1.6.0, corrected to them), in the DFT code, 2 runs (97 to 98 atoms): 458 to 545 s each on 32 vCPUs (AMD EPYC 9755).", "r²SCAN+rVV10 single points of a cluster lifted off its slab, with the search for lower states, in the DFT code (2 atoms): 146 s on 8 vCPUs (AMD EPYC).", "r²SCAN+rVV10 relaxation of a bulk metal in the DFT code, 2 runs (1 atoms): 9 to 10 s each on 8 vCPUs (AMD EPYC).", "r²SCAN+rVV10 relaxation of a clean slab (96 atoms): 824 s on 16 vCPUs (AMD EPYC).", "test of whether clusters break a slab's bonds, on the learned potential PET-MAD-S v1.6.0 (100 atoms): 93 s on 4 vCPUs (Intel Xeon).", "test of whether clusters break a slab's bonds, on the learned potential PET-OMat-S v1.0.0 (100 atoms): 71 s on 4 vCPUs (Intel Xeon).", "r²SCAN+rVV10 points that relax a cluster (first steps chosen on PET-MAD-S v1.6.0, corrected to them), in the DFT code (97 atoms): 188 s on 8 vCPUs (AMD EPYC 9755).", "RPBE relaxation of a bulk metal in the DFT code, 2 runs (1 atoms): 7 to 8 s each on 8 vCPUs (AMD EPYC).", "RPBE relaxation of a clean slab, 2 runs (96 atoms): 51 to 426 s each on 16 vCPUs (AMD EPYC).", "PBEsol relaxation of a bulk metal in the DFT code, 2 runs (1 atoms): 8 s each on 8 vCPUs (AMD EPYC).", "PBEsol relaxation of a clean slab, 2 runs (96 atoms): 50 to 368 s each on 16 vCPUs (AMD EPYC).", "r²SCAN+rVV10 single point of a clean slab, with the search for lower states, in the DFT code (96 atoms): 764 s on 16 vCPUs (AMD EPYC).", "r²SCAN+rVV10 states of a free atom in the DFT code (1 atoms): 89 s on 8 vCPUs (AMD EPYC).", "RPBE single point of a clean slab, with the search for lower states, in the DFT code (96 atoms): 435 s on 16 vCPUs (AMD EPYC).", "RPBE states of a free atom in the DFT code (1 atoms): 17 s on 8 vCPUs (AMD EPYC).", "PBEsol single point of a clean slab, with the search for lower states, in the DFT code (96 atoms): 374 s on 16 vCPUs (AMD EPYC).", "PBEsol states of a free atom in the DFT code (1 atoms): 28 s on 8 vCPUs (AMD EPYC)."]}